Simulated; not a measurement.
{"formula": "La4Rh7P6", "space_group": "Im-3m", "property": "magnetic ground state among collinear orders", "method": {"name": "r²SCAN", "program": "dft", "known_error": "On metals with no moment on V to Ni or in an f shell in our tests, it told rightly whether a magnet has a net moment or is an antiferromagnet in 4 of 7, gave moments to 7 of 18 that have no magnetic order, and made weak magnets' moments several times too large. Its competing phases and elements may have used any of our builds. Put on one zero, their energies agreed within 0.13 meV per atom in nine of ten, but about one magnetic run in fifty ended in another state."}, "notes": ["The moments are spins alone, and a site's is that within a sphere whose radius is about 0.4 of its atom's shortest bond.", "A label such as Rh1 counts that element's sites, in the structure's order.", "The polarisation is averaged over about 0.1 eV."], "caution": "Some of these results are doubtful; see the notes after them.", "values": {"magnetic_order": "ferromagnetic", "kind_of_order_is_decided_in_this_method": false, "net_moment_μB_per_formula_unit": 0.41, "magnetisation_T": 0.016, "site_moments_μB": {"Rh1": 0.27}, "spin_polarisation_at_fermi_level_percent": 12, "list_of_orders": [{"order": "parallel spins", "energy_meV_per_magnetic_atom": 0}, {"order": "no moments", "energy_meV_per_magnetic_atom": 4.3}]}, "structure": {"cell": {"a": 8.453}, "sites": [["La", "8c", 0.25, 0.25, 0.25], ["Rh", "2a", 0, 0, 0], ["Rh", "12d", 0.25, 0, 0.5], ["P", "12e", 0.3372, 0, 0]], "relaxed_in": "r²SCAN", "starting_structure": "a guess, made by putting other elements into a known structure and scaling its cell"}, "ground_state": {"method": "r²SCAN", "program": "dft", "energy_above_hull_meV_per_atom": 208}, "notes_on_the_results": {"notes": ["By their coarse meshes of k-points, the list's energies can be several meV off.", "The magnetic order is undecided, since the lowest states are too close to rank with confidence. One of them has no moments, and the values are for another. DFT often gives a metal weak moments that the real one lacks, so this one's may not be real.", "This is the lowest state found from four collinear starts. The list's distances and energies, per magnetic atom, are from rougher runs with fewer k-points, on the structure relaxed from parallel spins. With the full k-points, and relaxed only where that promised a gain, the best other state lies 2.2 meV per magnetic atom higher. The atoms that count as magnetic here are 1/7 of the Rh."]}}